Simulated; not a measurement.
{"formula": "RhPd3Sn2", "space_group": "Pmc2_1", "property": "Bader charges", "method": {"name": "r²SCAN, with Bader's analysis of the density", "program": "our DFT code", "known_error": "In our tests on over 100 crystals, our DFT code's and VASP's mean charges of an element differed by 0.01 e in the median, and by about 0.3 e at most, in perchlorates, where our DFT code's match a calculation with all the electrons."}, "notes": ["Sites are numbered by element in the order of the structure's list, and are given only where an element's atoms differ by 0.05 e or more.", "A Bader charge is not an oxidation state: in a salt it's usually smaller, and in an alloy it also counts how the atoms share the space.", "Our own script averages the atoms' charges, and gives any maximum of the density on a bond between two like atoms of a non-metal or metalloid to those atoms.", "Electrons between the atoms, as in an electride, count as an atom's unless the density has a maximum there.", "The values leave out spin–orbit coupling."], "values": {"mean_charges_e": {"Rh": -0.43, "Pd": -0.38, "Sn": 0.79}, "charges_of_unlike_sites_e": {"Pd1": -0.34, "Pd2": -0.42, "Pd3": -0.39}, "mean_basin_volumes_Å3": {"Pd": 16.9, "Rh": 17.3, "Sn": 15.6}}, "structure": {"cell": {"a": 4.206, "b": 8.188, "c": 5.765}, "sites": [["Pd", "2a", 0, 0.0406, 0], ["Pd", "2a", 0, 0.3126, 0.4062], ["Pd", "2b", 0.5, 0.1851, 0.7216], ["Rh", "2b", 0.5, 0.4566, 0.1167], ["Sn", "2a", 0, 0.3668, 0.861], ["Sn", "2b", 0.5, 0.1439, 0.2575]], "relaxed_in": "r²SCAN", "starting_structure": "a guess, made by putting other elements into a known structure and scaling its cell"}, "ground_state": {"method": "r²SCAN", "program": "our DFT code", "energy_above_hull_meV_per_atom": 2, "magnetic_order": "none"}, "run_times": {"this_property": ["Our DFT code, r²SCAN single point with Bader charges (12 atoms, 480 k-points): 48 s on 16 vCPUs (Intel Xeon)."]}}